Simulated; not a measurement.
{"series": "The size of C on a site of As in crystals with a gap, at the charge -1", "what_changes": "the host", "about": "These values are gathered from the members' own records, and the series may have further members that aren't given here. A pair of members is compared in the methods that have both. The methods disagree on it if two put it in opposite orders, each by more than any stated margin, and it's otherwise too close to tell if one is within that margin. Signs are counted likewise. A percentage is null where the mean size is within the margin. Agreement between methods doesn't show that they're right.", "quantities": [{"quantity": "the relaxation volume with the Fermi level tied to the valence band's edge, in Å³", "methods_and_checks": ["Plane-wave PAW DFT, from supercells' stresses, with each method on its own lattice. Against measurements, and as a share of their mean size, HSE06 missed the volumes of 12 dopants in Si, Ge, GaAs and diamond by 20% on average, the pressure shifts of 16 levels in Si, Ge, GaAs and InP by 19%, and the traceless dipoles of 6 defects in Si and diamond by 26%, with every clear sign right. Most of those levels' shifts are largely the band's own. No other host was checked, and so no oxide or nitride."], "members": [{"member": "In0.5Ga0.5As ordered in (001) planes", "HSE06": -30.1, "DD-r²SCAN": -29.2, "r²SCAN": -29.6}, {"member": "zinc-blende AlAs", "HSE06": -29.4, "DD-r²SCAN": -28.4, "r²SCAN": -28.7}, {"member": "zinc-blende BAs", "HSE06": -17.0, "DD-r²SCAN": -16.8, "r²SCAN": -17.0}, {"member": "zinc-blende GaAs", "HSE06": -28.1, "DD-r²SCAN": -27.1, "r²SCAN": -27.5}], "agreement": {"margin": 0.7, "all methods": {"on_each_member's_sign": {"agree": 4, "disagree": 0}, "on_each_pair's_order": {"agree": 5, "disagree": 0, "too_close_to_tell": 1}}, "DD-r²SCAN against HSE06": {"on_each_member's_sign": {"agree": 4, "disagree": 0}, "on_each_pair's_order": {"agree": 5, "disagree": 0, "too_close_to_tell": 1}, "mean_difference": 0.775, "mean_absolute_difference_as_percent_of_the_mean_size": 3.0, "mean_absolute_difference_in_changes_between_members_as_percent_of_their_mean_size": 6.2}, "r²SCAN against HSE06": {"on_each_member's_sign": {"agree": 4, "disagree": 0}, "on_each_pair's_order": {"agree": 5, "disagree": 0, "too_close_to_tell": 1}, "mean_difference": 0.45, "mean_absolute_difference_as_percent_of_the_mean_size": 1.7, "mean_absolute_difference_in_changes_between_members_as_percent_of_their_mean_size": 5.4}}}]}